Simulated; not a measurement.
{"step": "CHCHO* → HCO* + CH*", "face": "Ru(0001)", "method": "r²SCAN+rVV10 single points in two plane-wave PAW programs, our DFT code and VASP 6.6.1 (at 600 eV, mostly on its GW or hard potentials, with real-space projectors and from a rough start in RPBE), on a saddle and the minima on its two sides, as rev-vdW-DF2 made them from a learned potential's path. They share the slab of 64 atoms, the k-mesh and the smearing. Both values are without spin, so that they can be compared. rev-vdW-DF2 found no moment at the saddle, though r²SCAN may have a lower, magnetic state. The minima needn't be the lowest states of the reactants and products, and a star marks what is adsorbed. This tests the programs, and says nothing of the functional's own error.", "bonded": {"before": "C to 3 Ru; C to 1 Ru; O to 1 Ru", "top": "C to 3 Ru; C to 1 Ru; O to 1 Ru", "after": "C to 3 Ru; C to 2 Ru; O to 1 Ru"}, "top_above_the_minimum_before_it_eV": {"our DFT code": 0.393, "VASP": 0.392, "difference": "0.001 eV, 0.3% of their mean size"}, "top_above_the_minimum_after_it_eV": {"our DFT code": 0.665, "VASP": 0.667, "difference": "0.002 eV, 0.3% of their mean size"}, "run_times": ["r²SCAN+rVV10 single point on a slab in our DFT code, with a search for lower electronic states, 3 runs (69 atoms): 109 to 154 s each on 16 vCPUs (AMD EPYC)."]}